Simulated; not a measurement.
{"material": "R-3m PtCoO₂(11-20) on P6₃/mmc BaAgP(10-10)", "family": "metals on semiconductors and insulators", "design": {"substrate": "BaAgP", "film": "PtCoO2", "fit": 1}, "method": "One abrupt interface between two stoichiometric slabs in vacuum, at 0 K, with the film strained to the substrate. Indices are on the axes of each space group's standard setting. Each crystal was relaxed beforehand in r²SCAN+rVV10 in VASP. The learned potential PET-MAD ranked its faces and endings, and with D3 chose the arrangement, and but for magnetic metals and some other magnets set the film's thinning and inner displacements and each slab's far face, which DFT holds as they are. r²SCAN+rVV10 in our DFT code (PAW, 480 eV, dipole correction) relaxed up to 6 Å on each side of the interface, and the same atoms of each slab alone, for up to three pairs of endings. The values are those of the pair with the highest work of separation less the cost of its two cuts, which is the potential's less what the bare slabs gain in DFT. Band edges are those of the unstrained bulk crystals in HSE06, plus any spin–orbit shift from r²SCAN in VASP, lined up by the atoms' potentials in each slab's middle, and followed to the interface along any field there.", "check_against_measurements": {"summary": "The barriers were compared with published measurements on 249 pairs, whatever face was measured and with a pair's two barriers related by its measured gap, and were 0.45 eV off for electrons and 0.53 for holes (root mean square), with the largest misses on wide gaps. Their differences between two substrates under one metal beat predicting none, though for electrons only narrowly without the gaps of over 5 eV, but those between two metals on one substrate didn't: they were 0.44 eV off against 0.38, though 70% of those measured at 0.2 eV or more had the right sign. The works were compared with those of 62 pairs, mostly from liquid drops on ceramics or glass and then raised by 28% (the median by which the solid metals' calculated surface energies exceed their liquids' measured surface tensions), and were 0.76 J/m² too high on average, most of all on nitrides, SiC and diamond, and their differences were worse than predicting none (1.04 against 0.54 J/m²). The dipole is unchecked. Where two metals' barriers were calculated to differ by 0.65 eV or more, the measured difference was typically a third of that, so a ranking of metals is the calculation's, and may not hold in real contacts. The 25 electron barriers that were calculated at 0.6 eV or less, with 1.5 eV or more for holes, were 0.5 eV too low on average. About a fifth of the library was added after this comparison: most of its magnets, ordered alloys and semimetals, every crystal of over 24 atoms, and those with Pr, Nd or a noble gas. Eleven electron barriers with those metals, seven of them Cr's, were then 0.77 eV off, or 0.43 without Cr on BN, which was 2.2 eV too low. Three more were stopped unfinished.", "properties": {"electron barrier": {"bar": "missed, with an error in a change of substrate of 0.63 eV, against a bar of 0.40 and 1.31 for predicting no change", "least_change_taken_as_resolved": "0.65 eV"}, "hole barrier": {"bar": "missed, with an error in a change of substrate of 0.80 eV, against a bar of 0.40 and 1.71 for predicting no change", "least_change_taken_as_resolved": "0.8 eV"}}, "failed": {"a barrier's change between two metals on one substrate": "an error of 0.44 eV, against a bar of 0.40 and 0.38 for predicting no change", "work of separation": "an error in a change of 1.04 J/m², against a bar of 0.45 and 0.54 for predicting no change"}}, "known_limit": "Against measurements of liquid metals on crystals with a gap, this method's works of separation did worse than predicting no change. They are those of ideal, clean faces, and can be many times the measured ones, above all on diamond, SiC and nitrides.", "warnings": ["Nothing tests how far the two crystals would react in time, or whether this interface could be grown. Other faces, endings or oxygen contents can give very different values."], "caution": "Some of these results are doubtful; see the notes after them.", "substrate": {"formula": "BaAgP", "space_group": "P6_3/mmc", "lattice_lengths_A": [4.484, 4.484, 8.865], "face": "(10-10)", "cells_in_the_ending": 1, "outer_planes_before_relaxing": "Ag, P at 1.3 Å, Ba₂ at 2.6 Å", "on_the_relaxed_bare_face": "each element's outermost atom lies at a depth of 0.0 Å for Ag, 0.9 Å for P and 2.2 Å for Ba", "hse06_gap_eV": 0.73, "r2scan_rvv10_gap_without_spin_orbit_coupling_eV": 0.39, "spin_orbit_coupling_included": true, "bare_ionisation_energy_eV": 3.64, "bare_electron_affinity_eV": 2.91}, "film": {"formula": "PtCoO2", "space_group": "R-3m", "lattice_lengths_A": [2.815, 2.815, 17.819], "face": "(11-20)", "cells_in_the_ending": 1, "outer_planes_before_relaxing": "PtCoO₂, PtCoO₂ at 1.4 Å, PtCoO₂ at 2.8 Å", "on_the_relaxed_bare_face": "each element's outermost atom lies at a depth of 0.0 Å for O, 0.1 Å for Co and 0.2 Å for Pt", "note": "The lattice lengths are the unstrained crystal's, and the bare levels the strained film's.", "bare_work_function_eV": 4.91}, "fit": "4 cells of PtCoO₂(11-20) on 3 of BaAgP(10-10), with [1-100] along [1-21-3], in 119.2 Å² and 252 atoms; the film is strained by +3.8% and −0.9% in the plane and −1.1% along its normal", "values": {"electron_barrier_eV": 0.77, "hole_barrier_eV": -0.04, "work_of_separation_J_per_m2": 1.11, "shortest_distance_across_A": 2.23, "interface_dipole_eV": 1.23}, "standard_errors": {"electron_barrier_eV": 0.2, "hole_barrier_eV": 0.2, "interface_dipole_eV": 0.2}, "definitions": {"electron_barrier_eV": "The substrate's conduction edge less the Fermi level.", "hole_barrier_eV": "The Fermi level less the substrate's valence edge.", "work_of_separation_J_per_m2": "The energy to part the interface into two relaxed slabs, with the film still strained.", "shortest_distance_across_A": "The shortest distance between an atom of the substrate and one of the film.", "interface_dipole_eV": "How far joining raises the film's levels against the substrate's, from where a common vacuum level puts them.", "standard_errors": "Rough allowances for tied endings, a field in a slab, charge in r²SCAN's bands or a semimetal's gap on the k-mesh. They aren't statistical, and leave out the method's own error."}, "search": ["the learned potential PET-MAD, with D3's dispersion, relaxed 32 placings, and has a work of separation of 1.10 J/m² for this one", "BaAgP ends, before relaxing and in one cell of its face, in Ag, P at 1.3 Å, Ba₂ at 2.6 Å", "PtCoO₂ ends, before relaxing and in one cell of its face, in PtCoO₂, PtCoO₂ at 1.4 Å, PtCoO₂ at 2.8 Å"], "other_endings": [], "bonding": "shortest distance across 2.23 Å (O–Ag, the film's atom first); contacts within 1.17 times their covalent radii and 0.7 Å of both atoms' shortest: O–Ag 2.5 per nm² at 2.23–2.29 Å, Co–P 1.7 per nm² at 2.37 Å, Pt–P 0.8 per nm² at 2.43 Å, Co–Ag 2.5 per nm² at 2.61–2.95 Å, O–Ba 1.7 per nm² at 2.70–2.84 Å, Pt–Ag 3.4 per nm² at 2.70–2.88 Å, Pt–Ba 2.5 per nm² at 3.09–3.41 Å", "structure": {"cell_A": [[4.484, 8.865, 0.0], [-8.967, 8.865, 0.0], [0.0, 0.0, 50.4]], "symbols": "Ag P Ba Ba Ag P Ag P Ba Ba Ag P Ag P Ba Ba Ag P Ag P Ba Ba Ag P Ag P Ba Ba Ag P Ag P Ba Ba P Ag Ag P Ba Ba Ag P Ag P Ba Ba Ag P Ag P Ba Ba Ag P Ag P Ba Ba Ag P Ag P Ba Ba Ag P Ag P Ba Ba P Ag Ag P Ba Ba Ag P Ag P Ba Ba Ag P Ag P Ba Ba Ag P Ag P Ba Ba Ag P Ag P Ba Ba Ag P Ag P Ba Ba P Ag Co Pt O O Co Pt O O Co Pt O O Co Pt O O Co Pt O O Co Pt O O Co Pt O O Co Pt O O Co Pt O O Co Pt O O Co Pt O O Co Pt O O Co Pt O O Co Pt O O Co Pt O O Co Pt O O Co Pt O O Co Pt O O Co Pt O O Co Pt O O Co Pt O O Co Pt O O Co Pt O O Co Pt O O Co Pt O O Co Pt O O Co Pt O O Co Pt O O Co Pt O O Co Pt O O Co Pt O O Co Pt O O Co Pt O O Co Pt O O Co Pt O O Co Pt O O", "substrate_atoms": 108, "positions_from_the_learned_potential_A": [[-2.24, 15.51, 7.27], [-4.48, 15.51, 8.24], [-2.24, 8.9, 9.55], [-2.24, 13.27, 9.55], [-4.49, 6.65, 10.81], [0.0, 11.08, 10.78], [-2.24, 11.08, 12.13], [-6.73, 6.65, 12.08], [-4.48, 8.86, 13.41], [-4.48, 13.3, 13.41], [-2.24, 15.51, 14.7], [-2.24, 11.08, 14.7], [-4.48, 11.08, 15.99], [-4.48, 15.51, 15.99], [-2.24, 8.86, 17.29], [-2.24, 13.3, 17.29], [-4.48, 6.65, 18.58], [-0.0, 11.08, 18.58], [-2.24, 11.08, 19.88], [-6.73, 6.65, 19.88], [-4.48, 8.86, 21.17], [-4.48, 13.3, 21.17], [-2.24, 15.51, 22.47], [-2.24, 11.08, 22.47], [-4.48, 11.08, 23.76], [-4.48, 15.51, 23.76], [-2.24, 8.86, 25.05], [-2.24, 13.3, 25.05], [-4.48, 6.63, 26.29], [0.02, 11.08, 26.4], [-2.21, 11.23, 27.68], [-2.24, 15.47, 27.58], [-4.43, 8.62, 28.95], [-4.45, 13.49, 28.93], [-2.2, 11.65, 30.36], [-4.46, 11.07, 30.82], [2.24, 6.65, 7.27], [0.0, 6.65, 8.24], [-6.72, 8.9, 9.55], [-6.73, 13.27, 9.55], [-4.49, 15.51, 10.81], [-4.48, 11.08, 10.78], [-6.72, 11.08, 12.13], [2.24, 6.65, 12.08], [-8.97, 8.86, 13.41], [0.0, 4.43, 13.41], [2.24, 6.65, 14.7], [-6.73, 11.08, 14.7], [0.0, 2.22, 15.99], [0.0, 6.65, 15.99], [-6.73, 8.86, 17.29], [-6.73, 13.3, 17.29], [-4.48, 15.51, 18.58], [-4.48, 11.08, 18.58], [-6.73, 11.08, 19.88], [2.24, 6.65, 19.88], [-8.97, 8.86, 21.17], [0.0, 4.43, 21.17], [2.24, 6.65, 22.47], [-6.73, 11.08, 22.47], [0.0, 2.22, 23.76], [0.0, 6.65, 23.76], [-6.73, 8.86, 25.05], [-6.73, 13.3, 25.05], [-4.47, 15.54, 26.3], [-4.5, 11.08, 26.46], [-6.87, 10.92, 27.63], [2.24, 6.62, 27.58], [-4.54, 17.2, 29.29], [-0.05, 4.97, 29.37], [-6.79, 10.32, 30.04], [-0.02, 2.13, 30.88], [-2.24, 6.65, 7.27], [-4.48, 6.65, 8.24], [2.25, 8.9, 9.55], [-2.24, 4.4, 9.55], [-0.0, 6.65, 10.81], [0.0, 2.22, 10.78], [-2.24, 2.22, 12.13], [-2.24, 6.65, 12.08], [0.0, 8.86, 13.41], [-4.48, 4.43, 13.41], [-2.24, 6.65, 14.7], [2.24, 11.08, 14.7], [0.0, 11.08, 15.99], [-4.48, 6.65, 15.99], [2.24, 8.86, 17.29], [-2.24, 4.43, 17.29], [-0.0, 6.65, 18.58], [-0.0, 2.22, 18.58], [-2.24, 2.22, 19.88], [-2.24, 6.65, 19.88], [0.0, 8.86, 21.17], [-4.48, 4.43, 21.17], [-2.24, 6.65, 22.47], [2.24, 11.08, 22.47], [0.0, 11.08, 23.76], [-4.48, 6.65, 23.76], [2.24, 8.86, 25.05], [-2.24, 4.43, 25.05], [0.0, 6.53, 26.28], [-0.02, 2.23, 26.3], [-2.14, 2.43, 27.65], [-2.23, 6.72, 27.56], [0.06, 8.71, 28.63], [-4.5, 4.76, 29.08], [-2.18, 2.9, 30.12], [0.04, 10.78, 30.59], [-0.36, 8.84, 43.08], [-1.48, 13.27, 42.96], [-3.23, 14.18, 43.13], [0.26, 12.36, 43.13], [0.76, 11.05, 41.85], [-2.61, 11.05, 41.81], [-6.6, 7.6, 41.8], [-0.85, 10.07, 41.8], [-0.36, 8.84, 40.4], [-1.48, 13.27, 40.33], [-3.24, 14.28, 40.4], [0.27, 12.25, 40.39], [0.76, 11.05, 39.02], [-2.6, 11.05, 38.99], [-6.6, 7.64, 39.01], [-0.85, 10.04, 39.01], [-0.36, 8.84, 37.63], [-1.48, 13.27, 37.63], [-3.24, 14.27, 37.63], [0.28, 12.26, 37.63], [0.76, 11.05, 36.25], [-2.6, 11.07, 36.25], [-6.6, 7.63, 36.23], [-0.85, 10.03, 36.24], [-0.37, 8.81, 34.86], [-1.49, 13.3, 34.86], [-3.24, 14.32, 34.79], [0.26, 12.27, 34.87], [0.75, 11.05, 33.48], [-2.61, 11.03, 33.51], [-6.6, 7.63, 33.37], [-0.87, 10.05, 33.49], [-0.42, 8.78, 32.19], [-1.55, 13.3, 32.1], [-3.31, 14.26, 31.95], [0.25, 12.38, 32.2], [-4.85, 13.27, 43.08], [3.0, 8.84, 42.96], [1.25, 9.75, 43.13], [-4.22, 16.79, 43.13], [-3.73, 15.48, 41.85], [1.88, 6.62, 41.81], [-2.12, 3.16, 41.8], [-5.34, 14.51, 41.8], [-4.85, 13.27, 40.4], [3.0, 8.83, 40.33], [1.24, 9.85, 40.4], [-4.21, 16.68, 40.39], [-3.72, 15.48, 39.02], [1.88, 6.62, 38.99], [-2.12, 3.2, 39.01], [-5.33, 14.47, 39.01], [-4.84, 13.27, 37.63], [3.0, 8.84, 37.63], [1.24, 9.84, 37.63], [-4.21, 16.7, 37.63], [-3.72, 15.49, 36.22], [1.88, 6.62, 36.24], [-2.12, 3.2, 36.24], [-5.32, 14.48, 36.24], [-4.84, 13.3, 34.85], [3.0, 8.83, 34.9], [1.24, 9.84, 34.89], [-4.2, 16.69, 34.81], [-3.72, 15.53, 33.31], [1.89, 6.64, 33.45], [-2.12, 3.16, 33.48], [-5.33, 14.55, 33.45], [-4.86, 13.27, 32.19], [2.99, 8.84, 32.17], [1.2, 9.7, 32.24], [-4.2, 16.79, 31.93], [-2.61, 4.4, 43.08], [-3.73, 8.84, 42.96], [-5.47, 9.75, 43.13], [-1.98, 7.93, 43.13], [-1.48, 6.62, 41.85], [-4.85, 6.62, 41.81], [-4.36, 12.03, 41.8], [-3.09, 5.64, 41.8], [-2.6, 4.4, 40.4], [-3.73, 8.83, 40.33], [-5.48, 9.85, 40.4], [-1.97, 7.82, 40.39], [-1.48, 6.62, 39.02], [-4.85, 6.62, 38.99], [-4.36, 12.07, 39.01], [-3.09, 5.6, 39.01], [-2.6, 4.4, 37.63], [-3.72, 8.84, 37.63], [-5.48, 9.84, 37.63], [-1.97, 7.83, 37.63], [-1.48, 6.61, 36.23], [-4.85, 6.61, 36.24], [-4.35, 12.08, 36.24], [-3.09, 5.6, 36.23], [-2.61, 4.4, 34.83], [-3.72, 8.81, 34.94], [-5.47, 9.83, 34.93], [-1.97, 7.78, 34.83], [-1.49, 6.56, 33.36], [-4.87, 6.57, 33.4], [-4.34, 12.04, 33.5], [-3.09, 5.58, 33.38], [-2.54, 4.3, 32.0], [-3.69, 8.72, 32.25], [-5.41, 9.72, 32.33], [-1.96, 7.81, 32.03], [-7.09, 8.84, 43.08], [0.76, 4.4, 42.96], [-0.99, 5.31, 43.13], [-6.46, 12.36, 43.13], [-5.97, 11.05, 41.85], [-0.36, 2.19, 41.81], [0.13, 7.6, 41.8], [-7.58, 10.07, 41.8], [-7.09, 8.84, 40.4], [0.76, 4.4, 40.33], [-1.0, 5.42, 40.4], [-6.45, 12.25, 40.39], [-5.97, 11.05, 39.02], [-0.36, 2.19, 38.99], [0.12, 7.64, 39.01], [-7.57, 10.04, 39.01], [-7.09, 8.84, 37.63], [0.76, 4.4, 37.63], [-1.0, 5.41, 37.63], [-6.45, 12.26, 37.63], [-5.96, 11.05, 36.27], [-0.37, 2.18, 36.27], [0.12, 7.63, 36.24], [-7.57, 10.03, 36.24], [-7.08, 8.82, 34.84], [0.75, 4.4, 34.95], [-1.01, 5.4, 34.84], [-6.45, 12.27, 34.91], [-5.96, 11.05, 33.53], [-0.37, 2.17, 33.56], [0.11, 7.56, 33.47], [-7.57, 10.05, 33.5], [-7.07, 8.97, 32.01], [0.81, 4.4, 32.27], [-0.95, 5.31, 32.01], [-6.43, 12.35, 32.28]], "relaxed_positions_A": [[-2.24, 15.51, 7.27], [-4.48, 15.51, 8.24], [-2.24, 8.9, 9.55], [-2.24, 13.27, 9.55], [-4.49, 6.65, 10.81], [0.0, 11.08, 10.78], [-2.24, 11.08, 12.13], [-6.73, 6.65, 12.08], [-4.48, 8.86, 13.41], [-4.48, 13.3, 13.41], [-2.24, 15.51, 14.7], [-2.24, 11.08, 14.7], [-4.48, 11.08, 15.99], [-4.48, 15.51, 15.99], [-2.24, 8.86, 17.29], [-2.24, 13.3, 17.29], [-4.48, 6.65, 18.58], [0.0, 11.08, 18.58], [-2.24, 11.08, 19.88], [-6.73, 6.65, 19.88], [-4.48, 8.86, 21.17], [-4.48, 13.3, 21.17], [-2.24, 15.51, 22.47], [-2.24, 11.08, 22.47], [-4.48, 11.08, 23.76], [-4.48, 15.51, 23.76], [-2.24, 8.86, 25.05], [-2.24, 13.3, 25.05], [-4.48, 6.64, 26.28], [0.03, 11.08, 26.41], [-2.21, 11.22, 27.64], [-2.25, 15.44, 27.56], [-4.43, 8.59, 28.94], [-4.5, 13.45, 28.88], [-2.19, 11.76, 30.33], [-4.38, 11.05, 30.84], [2.24, 6.65, 7.27], [0.0, 6.65, 8.24], [-6.72, 8.9, 9.55], [-6.73, 13.27, 9.55], [-4.49, 15.51, 10.81], [-4.48, 11.08, 10.78], [-6.72, 11.08, 12.13], [2.24, 6.65, 12.08], [-8.97, 8.86, 13.41], [0.0, 4.43, 13.41], [2.24, 6.65, 14.7], [-6.73, 11.08, 14.7], [0.0, 2.22, 15.99], [0.0, 6.65, 15.99], [-6.73, 8.86, 17.29], [-6.73, 13.3, 17.29], [-4.48, 15.51, 18.58], [-4.48, 11.08, 18.58], [-6.73, 11.08, 19.88], [2.24, 6.65, 19.88], [-8.97, 8.86, 21.17], [0.0, 4.43, 21.17], [2.24, 6.65, 22.47], [-6.73, 11.08, 22.47], [0.0, 2.22, 23.76], [0.0, 6.65, 23.76], [-6.73, 8.86, 25.05], [-6.73, 13.3, 25.05], [-4.48, 15.54, 26.3], [-4.5, 11.07, 26.46], [-6.85, 10.95, 27.62], [2.24, 6.6, 27.55], [-4.54, 17.13, 29.31], [-0.04, 4.98, 29.36], [-6.8, 10.27, 30.04], [-0.03, 2.09, 30.89], [-2.24, 6.65, 7.27], [-4.48, 6.65, 8.24], [2.25, 8.9, 9.55], [-2.24, 4.4, 9.55], [-0.0, 6.65, 10.81], [0.0, 2.22, 10.78], [-2.24, 2.22, 12.13], [-2.24, 6.65, 12.08], [0.0, 8.86, 13.41], [-4.48, 4.43, 13.41], [-2.24, 6.65, 14.7], [2.24, 11.08, 14.7], [0.0, 11.08, 15.99], [-4.48, 6.65, 15.99], [2.24, 8.86, 17.29], [-2.24, 4.43, 17.29], [0.0, 6.65, 18.58], [0.0, 2.22, 18.58], [-2.24, 2.22, 19.88], [-2.24, 6.65, 19.88], [0.0, 8.86, 21.17], [-4.48, 4.43, 21.17], [-2.24, 6.65, 22.47], [2.24, 11.08, 22.47], [0.0, 11.08, 23.76], [-4.48, 6.65, 23.76], [2.24, 8.86, 25.05], [-2.24, 4.43, 25.05], [0.0, 6.55, 26.27], [-0.02, 2.21, 26.33], [-2.15, 2.41, 27.65], [-2.22, 6.73, 27.55], [0.08, 8.68, 28.65], [-4.5, 4.81, 29.07], [-2.18, 2.92, 30.13], [0.01, 10.8, 30.58], [-0.36, 8.84, 43.11], [-1.49, 13.27, 42.99], [-3.23, 14.18, 43.16], [0.26, 12.36, 43.16], [0.76, 11.05, 41.88], [-2.61, 11.05, 41.84], [-6.6, 7.6, 41.83], [-0.85, 10.07, 41.82], [-0.36, 8.84, 40.43], [-1.49, 13.27, 40.36], [-3.24, 14.28, 40.42], [0.27, 12.25, 40.42], [0.76, 11.05, 39.05], [-2.61, 11.05, 39.02], [-6.6, 7.64, 39.04], [-0.85, 10.04, 39.04], [-0.36, 8.84, 37.66], [-1.48, 13.27, 37.66], [-3.24, 14.27, 37.66], [0.27, 12.27, 37.66], [0.76, 11.05, 36.27], [-2.6, 11.07, 36.28], [-6.59, 7.63, 36.26], [-0.85, 10.04, 36.27], [-0.37, 8.81, 34.88], [-1.49, 13.3, 34.88], [-3.23, 14.31, 34.83], [0.26, 12.27, 34.9], [0.74, 11.06, 33.5], [-2.61, 11.03, 33.56], [-6.6, 7.64, 33.4], [-0.87, 10.05, 33.53], [-0.42, 8.81, 32.2], [-1.55, 13.3, 32.1], [-3.32, 14.27, 31.97], [0.24, 12.37, 32.23], [-4.85, 13.27, 43.11], [3.0, 8.84, 42.99], [1.25, 9.75, 43.16], [-4.22, 16.79, 43.16], [-3.73, 15.48, 41.88], [1.88, 6.62, 41.84], [-2.12, 3.16, 41.83], [-5.34, 14.51, 41.82], [-4.85, 13.27, 40.43], [3.0, 8.83, 40.36], [1.24, 9.85, 40.42], [-4.21, 16.69, 40.42], [-3.72, 15.48, 39.05], [1.88, 6.62, 39.02], [-2.12, 3.2, 39.04], [-5.33, 14.47, 39.04], [-4.84, 13.27, 37.66], [3.0, 8.84, 37.66], [1.24, 9.84, 37.66], [-4.21, 16.7, 37.66], [-3.72, 15.49, 36.24], [1.88, 6.62, 36.26], [-2.11, 3.2, 36.27], [-5.33, 14.49, 36.27], [-4.84, 13.3, 34.88], [3.0, 8.83, 34.92], [1.24, 9.83, 34.9], [-4.21, 16.69, 34.84], [-3.72, 15.53, 33.34], [1.89, 6.63, 33.46], [-2.12, 3.17, 33.5], [-5.33, 14.53, 33.48], [-4.85, 13.26, 32.2], [2.97, 8.84, 32.18], [1.19, 9.74, 32.21], [-4.2, 16.8, 31.96], [-2.61, 4.4, 43.11], [-3.73, 8.84, 42.99], [-5.48, 9.75, 43.16], [-1.98, 7.93, 43.16], [-1.48, 6.62, 41.88], [-4.85, 6.62, 41.84], [-4.36, 12.03, 41.83], [-3.09, 5.64, 41.82], [-2.61, 4.4, 40.43], [-3.73, 8.83, 40.36], [-5.48, 9.85, 40.42], [-1.97, 7.82, 40.42], [-1.48, 6.62, 39.05], [-4.85, 6.62, 39.02], [-4.36, 12.07, 39.04], [-3.09, 5.61, 39.04], [-2.6, 4.4, 37.66], [-3.73, 8.84, 37.66], [-5.48, 9.84, 37.66], [-1.97, 7.83, 37.66], [-1.49, 6.61, 36.25], [-4.85, 6.61, 36.25], [-4.35, 12.07, 36.27], [-3.1, 5.61, 36.25], [-2.61, 4.4, 34.86], [-3.72, 8.81, 34.96], [-5.47, 9.83, 34.94], [-1.98, 7.79, 34.86], [-1.49, 6.56, 33.38], [-4.87, 6.58, 33.43], [-4.35, 12.04, 33.55], [-3.09, 5.58, 33.42], [-2.53, 4.29, 32.03], [-3.7, 8.71, 32.26], [-5.42, 9.76, 32.33], [-1.95, 7.81, 32.04], [-7.09, 8.84, 43.11], [0.76, 4.4, 42.99], [-0.99, 5.31, 43.16], [-6.46, 12.36, 43.16], [-5.97, 11.05, 41.88], [-0.36, 2.19, 41.84], [0.12, 7.6, 41.83], [-7.58, 10.07, 41.82], [-7.09, 8.84, 40.43], [0.76, 4.4, 40.36], [-1.0, 5.42, 40.42], [-6.45, 12.25, 40.42], [-5.97, 11.05, 39.05], [-0.36, 2.19, 39.02], [0.12, 7.64, 39.04], [-7.57, 10.04, 39.04], [-7.09, 8.84, 37.66], [0.76, 4.41, 37.66], [-1.0, 5.41, 37.66], [-6.45, 12.27, 37.66], [-5.97, 11.05, 36.29], [-0.36, 2.18, 36.29], [0.13, 7.62, 36.27], [-7.58, 10.04, 36.27], [-7.08, 8.82, 34.86], [0.75, 4.41, 34.95], [-1.0, 5.41, 34.87], [-6.46, 12.28, 34.93], [-5.96, 11.05, 33.55], [-0.37, 2.18, 33.57], [0.12, 7.57, 33.49], [-7.58, 10.06, 33.53], [-7.08, 9.0, 32.02], [0.83, 4.39, 32.26], [-0.96, 5.32, 32.03], [-6.41, 12.31, 32.24]], "largest_force_eV_per_A": 0.035}, "notes_on_the_results": {"warnings": ["The Fermi level has reached r²SCAN's own valence band, whose carriers hold it back, so the barriers are less sure. The edges are read just behind the relaxed atoms.", "A negative barrier's size isn't reliable, since the edges were corrected after the charge had settled, and the k-mesh misses the band's extremum. It means that there is little or no barrier, and that the other is about the gap."]}, "run_times": ["structure search with the learned potential PET-MAD and D3 (252 atoms): 485 s on 16 vCPUs (Intel Xeon).", "r²SCAN+rVV10 potentials and edges of a bulk crystal in our DFT code (6 atoms): 8 s on 16 vCPUs (AMD EPYC).", "HSE06 band edges of a bulk crystal in our DFT code (6 atoms): 8 s on 16 vCPUs (AMD EPYC).", "r²SCAN+rVV10 relaxation of a slab in our DFT code, 3 runs (108 to 252 atoms): 157 to 1,361 s each on 16 vCPUs (AMD EPYC).", "r²SCAN+rVV10 single point of a slab in our DFT code (252 atoms): 625 s on 60 vCPUs (Intel Xeon).", "r²SCAN+rVV10 single point of a slab in our DFT code, 2 runs (108 to 144 atoms): 244 to 253 s each on 16 vCPUs (AMD EPYC, Intel Xeon)."]}